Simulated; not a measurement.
{"property": "how strain changes a point defect's energies", "host": "silicon", "formula": "Si", "defect": "an interstitial Be", "symbol": "Be_i", "method": "Plane-wave PAW DFT, in a supercell of 256 sites with one k-point away from Γ, Gaussian smearing of 0.01 eV and no symmetry, at 0 K and without vibrations, dispersion or spin–orbit coupling. Each charge starts from its own lowest site, structure and spin, which a search of many sites, rebonded shapes and random moves had found in r²SCAN and HSE06, without strain. HSE06 relaxed the atoms to 0.005 eV/Å without strain, and to 0.01 at each strain of the series. DD-r²SCAN and r²SCAN each moved the atoms again, without strain. Each method has its own lattice and elastic constants, and its cutoff's middle is 390 eV in HSE06, 450 eV in DD-r²SCAN and 450 eV in r²SCAN. DD-r²SCAN is a dielectric-dependent global hybrid on r²SCAN, whose 8.5% of exact exchange is the inverse of r²SCAN's optical permittivity. G₀W₀ gives only the slope of the host's gap, on r²SCAN's orbitals and lattice and among 6×6×6 k-points, and warned that its gap or screening isn't converged. Each relaxed cell was searched for lower electronic states, with an open shell's net spin held. A strained one starts from the unstrained structure and magnetic order, so another form may come lower under strain. Dipoles come from the stress less the perfect supercell's, averaged over the defect's own symmetry. Charged formation energies have Kumagai and Oba's correction, with r²SCAN's static permittivity and its slope in the strain. Their dipoles take the band edge's own slope, in place of the program's estimated offset.", "known_error": "Against measurements, and as a share of their mean size, HSE06 missed the volumes of 12 dopants in Si, Ge, GaAs and diamond by 20% on average, the pressure shifts of 16 levels in Si, Ge, GaAs and InP by 19%, and the traceless dipoles of 6 defects in Si and diamond by 26%, with every clear sign right. Most of those levels' shifts are largely the band's own. No other host was checked, and so no oxide or nitride.", "definitions": "Strain and stress are positive in tension. The conventional cell's a lies along x and its b in the plane of x and y, and tensors are listed as xx, yy, zz, yz, xz and xy. The elastic dipole is minus the formation energy's slope in the strain, with the atoms' chemical potentials fixed. The relaxation volume is that energy's slope in the pressure, where 1 Å³ is 6.24 meV/GPa. It's the crystal's change of volume at a fixed number of sites. An atom's listed neighbours are only its nearest, and may leave out bonds that are over about a tenth longer. A charged defect's values depend on where its electrons go, and have the Fermi level tied to the valence band's top unless they name the conduction band. Where a strain splits either edge, dipoles and slopes take its mean, while the series takes the highest valence state and the lowest conduction one. Under biaxial strain the crystal is a film on the named plane with a free face, and under uniaxial stress a bar along the named direction with free sides, both by linear elasticity. Slopes are for the printed orientation under each equivalent plane or direction. The series takes at each sign the one that lowers the energy most, as if the defect could turn. Each charge is oriented and turned by itself, so the difference of two charges' printed slopes needn't be a level's.", "notes": ["By the search it can also take the charge 0, at which it wasn't strained."], "host_crystal": {"space_group": "Fd-3m", "a_b_c_Å": {"HSE06": [5.439, 5.439, 5.439], "DD-r²SCAN": [5.438, 5.438, 5.438], "r²SCAN": [5.444, 5.444, 5.444]}, "volume_per_atom_Å3": {"HSE06": 20.11, "DD-r²SCAN": 20.1, "r²SCAN": 20.17}, "bulk_modulus_GPa": {"HSE06": 98, "DD-r²SCAN": 99, "r²SCAN": 97}, "elastic_constants_in_HSE06_GPa": {"C11": 169, "C12": 63, "C44": 81}, "band_gap_eV": {"HSE06": 1.14, "DD-r²SCAN": 1.13, "r²SCAN": 0.77}, "gap_under_pressure_meV_per_GPa": {"HSE06": -17.8, "DD-r²SCAN": -17.0, "r²SCAN": -17.7, "G₀W₀": -15.4}, "dipole_to_add_per_unit_charge_for_the_conduction_band_in_HSE06_eV": [-1.7, -1.7, -1.7, 0.0, 0.0, 0.0]}, "states": [{"charge": 2, "net_spin_μB": 0, "structure_in_HSE06": {"point_group_within_0.04_Å": "-43m", "in_words": "One Be lies between the sites, with 4 Si at 2.40 to 2.41 Å and 6 Si at 2.73 to 2.74 Å.", "nearest_atoms_Å": ["Be 0.00 0.00 0.00", "Si -1.39 1.39 1.39", "Si -1.39 -1.39 -1.39", "Si 1.39 -1.39 1.39", "Si 1.39 1.39 -1.39", "Si -2.73 0.00 0.00", "Si 0.00 2.74 0.00", "Si 0.00 0.00 2.73", "Si 0.00 -2.74 0.00", "Si 0.00 0.00 -2.74", "Si 2.74 0.00 0.00"]}, "Bader_charges_and_volumes_in_HSE06": "Be +1.55 e and 2.9 Å³", "elastic_dipole_eV": {"HSE06": [2.3, 2.3, 2.3, 0.0, 0.0, 0.0], "DD-r²SCAN": [2.4, 2.4, 2.4, 0.0, 0.0, 0.0], "r²SCAN": [2.4, 2.4, 2.4, 0.0, 0.0, 0.0]}, "relaxation_volume_Å3": {"HSE06": 3.8, "DD-r²SCAN": 3.9, "r²SCAN": 4.0}, "relaxation_volume_with_the_Fermi_level_at_the_conduction_band_Å3": {"HSE06": -1.9, "DD-r²SCAN": -1.6, "r²SCAN": -1.7}, "slopes_of_the_formation_energy": {"meV_per_%_of_biaxial_strain": {"(0 0 1), (0 1 0), (1 0 0)": {"HSE06": -29, "DD-r²SCAN": -30, "r²SCAN": -31}}, "meV_per_%_of_strain_under_uniaxial_stress": {"[1 1 0], [1 -1 0], [1 0 -1], [0 1 1], [1 0 1], [0 1 -1]": {"HSE06": -14, "DD-r²SCAN": -14, "r²SCAN": -14}}}}, {"charge": 1, "net_spin_μB": 1, "structure_in_HSE06": {"point_group_within_0.04_Å": "-3m", "in_words": "One Be lies between the sites, with 6 Si at 2.30 Å. The largest moments, in μB, are 0.21 on Be.", "nearest_atoms_Å": ["Be 0.00 0.00 0.00", "Si -0.66 0.66 2.10", "Si -2.10 -0.66 0.66", "Si 0.66 2.10 0.66", "Si -0.66 -2.10 -0.66", "Si 2.10 0.66 -0.66", "Si 0.66 -0.66 -2.10"]}, "Bader_charges_and_volumes_in_HSE06": "Be +1.41 e and 3.8 Å³", "elastic_dipole_eV": {"HSE06": [2.8, 2.8, 2.8, -2.8, 2.8, -2.8], "DD-r²SCAN": [3.0, 3.0, 3.0, -2.9, 2.9, -2.9], "r²SCAN": [2.9, 2.9, 2.9, -2.9, 2.9, -2.9]}, "relaxation_volume_Å3": {"HSE06": 4.6, "DD-r²SCAN": 4.8, "r²SCAN": 4.9}, "relaxation_volume_with_the_Fermi_level_at_the_conduction_band_Å3": {"HSE06": 1.8, "DD-r²SCAN": 2.1, "r²SCAN": 2.0}, "slopes_of_the_formation_energy": {"meV_per_%_of_biaxial_strain": {"(0 0 1), (0 1 0), (1 0 0)": {"HSE06": -36, "DD-r²SCAN": -38, "r²SCAN": -37}}, "meV_per_%_of_strain_under_uniaxial_stress": {"[1 1 0], [1 0 -1], [0 1 1]": {"HSE06": 13, "DD-r²SCAN": 13, "r²SCAN": 13}, "[1 -1 0], [1 0 1], [0 1 -1]": {"HSE06": -46, "DD-r²SCAN": -49, "r²SCAN": -48}}}}], "levels": [{"transition": "(+2/+1)", "above_the_valence_band_eV": {"HSE06": 0.39, "DD-r²SCAN": 0.31, "r²SCAN": 0.11}, "growth_of_its_distance_from_the_valence_band_meV_per_GPa": {"HSE06": 5, "DD-r²SCAN": 6, "r²SCAN": 5}, "growth_of_its_distance_from_the_conduction_band_meV_per_GPa": {"HSE06": -23, "DD-r²SCAN": -23, "r²SCAN": -23}}], "agreement_of_the_methods": "Each of the defect's volumes and slopes has 3 methods. Of the 11 that aren't close to zero, they agree on every sign, and their range is a median 5% of the largest size. They agree on the order of the charges' volumes.", "series_in_HSE06": {"hydrostatic_pressure": {"volume_change_%": [-1.5, 0.0, 1.5], "pressure_GPa": [1.52, 0.0, -1.42], "band_gap_eV": [1.109, 1.136, 1.162], "charge_+2": {"change_in_formation_energy_meV": [36, 0, -34], "the_same_at_the_conduction_band_meV": [-18, 0, 17], "mean_distance_from_Be_to_its_4_nearest_Si_Å": [2.396, 2.405, 2.415]}, "charge_+1": {"change_in_formation_energy_meV": [44, 0, -42], "the_same_at_the_conduction_band_meV": [17, 0, -16], "mean_distance_from_Be_to_its_6_nearest_Si_Å": [2.286, 2.296, 2.306]}, "(+2/+1)_above_the_valence_band_eV": [0.4, 0.392, 0.385]}, "biaxial_strain_on_(0 0 1)_unless_another_is_named": {"strain_%": [-2.0, -1.0, 0.0, 1.0, 2.0], "stress_GPa": [-3.92, -1.9, 0.0, 1.8, 3.49], "volume_change_per_unit_strain": 1.26, "band_gap_eV": [0.89, 1.015, 1.136, 0.965, 0.799], "rise_of_the_valence_top_beyond_its_mean_slope_meV": [97, 46, 0, 86, 169], "what_spin–orbit_coupling_would_add_to_that_rise_meV": [0, 0, 0, -14, -16], "charge_+2": {"change_in_formation_energy_meV": [243, 119, 0, 139, 268], "the_same_at_the_conduction_band_meV": [-249, -123, 0, -203, -406], "mean_distance_from_Be_to_its_4_nearest_Si_Å": [2.39, 2.398, 2.405, 2.413, 2.421]}, "charge_+1": {"change_in_formation_energy_meV": [159, 79, 0, 47, 87], "the_same_at_the_conduction_band_meV": [-87, -42, 0, -124, -250], "mean_distance_from_Be_to_its_6_nearest_Si_Å": [2.281, 2.288, 2.296, 2.305, 2.314]}, "(+2/+1)_above_the_valence_band_eV": [0.308, 0.353, 0.392, 0.3, 0.211]}, "uniaxial_stress_along_[1 1 0]_unless_another_is_named": {"strain_%": [-1.0, 0.0, 1.0], "stress_GPa": [-1.76, 0.0, 1.7], "volume_change_per_unit_strain": 0.59, "band_gap_eV": [1.027, 1.136, 1.048], "rise_of_the_valence_top_beyond_its_mean_slope_meV": [74, 0, 40], "what_spin–orbit_coupling_would_add_to_that_rise_meV": [-13, 0, -5], "charge_+2": {"change_in_formation_energy_meV": [161, 0, 64], "the_same_at_the_conduction_band_meV": [-57, 0, -112], "mean_distance_from_Be_to_its_4_nearest_Si_Å": [2.402, 2.405, 2.409]}, "charge_+1": {"direction": ["[1 1 0]", null, "[1 -1 0]"], "change_in_formation_energy_meV": [61, 0, -10], "the_same_at_the_conduction_band_meV": [-48, 0, -98], "mean_distance_from_Be_to_its_6_nearest_Si_Å": [2.29, 2.296, 2.298]}, "(+2/+1)_above_the_valence_band_eV": [0.293, 0.392, 0.317]}}, "run_times": ["HSE06 relaxation and search for lower states of the perfect supercell, in the DFT code (256 atoms): 30 s on one H200.", "HSE06 relaxation and search for lower states, in the DFT code, 2 runs (257 atoms): 33 to 39 s each on one H200.", "HSE06 relaxations and searches for lower states under strain of the perfect supercell, in the DFT code, 2 runs (256 atoms): 59 to 105 s each on one H100.", "HSE06 relaxations and searches for lower states under strain of the perfect supercell, in the DFT code, 2 runs (256 atoms): 61 to 65 s each on one H200.", "HSE06 relaxations and searches for lower states under strain, in the DFT code, 2 runs (257 atoms): 216 to 221 s each on one H200.", "DD-r²SCAN relaxation and search for lower states of the perfect supercell, in the DFT code (256 atoms): 47 s on one H200.", "DD-r²SCAN relaxation and search for lower states, in the DFT code, 2 runs (257 atoms): 45 to 57 s each on one H200.", "r²SCAN relaxation and search for lower states of the perfect supercell, in the DFT code (256 atoms): 158 s on 16 vCPUs (AMD EPYC).", "r²SCAN relaxation and search for lower states, in the DFT code, 2 runs (257 atoms): 191 to 355 s each on 16 vCPUs (AMD EPYC)."]}